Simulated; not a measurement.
{"formula": "WMoBe4", "space_group": "P-3m1", "property": "orbital make-up of the electronic states", "method": {"name": "r²SCAN, with Löwdin's projections of the states", "program": "our DFT code", "known_error": "In our tests on 61 crystals, our DFT code and VASP agreed within 0.05 eV on a centre and 1 point on a share nine times in ten, but another choice of orbitals often changes a share by 10 to 60% of itself, and typically moves a centre by 0.1 eV, or by 0.3 for an early metal's d and 0.7 for a metal's p."}, "notes": ["Our DFT code projects the states on free atoms' orbitals, made orthogonal by Löwdin's method, and our own script averages over energy, so counts and shares are approximate.", "A shell's centre is the mean energy of the middle 80% of its filled states, over all its element's atoms, and its marks are the means around their 10% and 90% points. Its count includes its share of the bonds, so a formally empty shell has one too.", "Energies are from the Fermi level, and states are counted down to −17 eV. A shell may have gaps between its marks, so its centre is a mean and needn't be a level. Weight in a distant band can pull a mark far out, and the centre too.", "Densities of states are of both spins, and are converged to about 5%, except beside narrow peaks and in dips. Those at the Fermi level are averaged over about 0.1 eV, so beside a steep edge they take in its tail.", "These states are calculated without spin–orbit coupling, which would split W 5d."], "caution": "Some of these results are doubtful; see the notes after them.", "values": {"filled_shells": {"W 5d": {"electrons_per_atom": 4.8, "centre_eV": -2.55, "lower_mark_eV": -5.3, "upper_mark_eV": -0.9}, "Mo 4d": {"electrons_per_atom": 5.1, "centre_eV": -2.38, "lower_mark_eV": -4.9, "upper_mark_eV": -0.9}}, "states_at_the_fermi_level_per_eV_per_atom": 0.3, "mean_states_per_eV_per_atom_in_ranges_from_the_fermi_level": {"−1.5 to 0 eV": 0.47, "−0.3 to 0 eV": 0.32, "0 to 0.3 eV": 0.17, "0 to 1.5 eV": 0.24}, "shares_at_the_fermi_level_percent": {"Mo 4d": 29, "W 5d": 27, "the rest": 44}, "states_at_the_fermi_level_per_eV_per_atom_of_its_element": {"W 5d": 0.49, "Mo 4d": 0.54}}, "structure": {"cell": {"a": 4.439, "c": 7.298}, "sites": [["W", "2d", "1/3", "2/3", 0.0634], ["Mo", "2d", "1/3", "2/3", 0.4374], ["Be", "1a", 0, 0, 0], ["Be", "1b", 0, 0, 0.5], ["Be", "6i", 0.17, 0.83, 0.7512]], "relaxed_in": "r²SCAN", "starting_structure": "a guess, made by putting other elements into another crystal's structure, and relaxing or resizing it with learned potentials"}, "ground_state": {"method": "r²SCAN", "program": "our DFT code", "energy_above_hull_meV_per_atom": 0, "magnetic_order": "none"}, "notes_on_the_results": {"notes": ["Within 1.5 eV of the Fermi level the density of states, per eV and atom and averaged over about 0.1 eV, is highest (1.00) at −1.40 eV. Within 1.5 eV of the Fermi level it is lowest (0.14) at +0.20 eV.", "The rest of the states lies in shells that aren't named, such as most elements' outer s, or in no orbital, as between the atoms. At the Fermi level it is so large that the named shells are a poor description. Most metals' empty p shells aren't projected on, so their neighbours' counts and shares take in part of that weight."]}, "run_times": {"this_property": ["Our DFT code, r²SCAN single point with density of states (12 atoms, 405 k-points, 2,601-point k-mesh for the density of states): 16 s on 16 vCPUs (Intel Xeon)."]}}